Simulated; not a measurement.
{"property": "how strain changes a point defect's energies", "host": "α-quartz", "formula": "SiO2", "defect": "C on a site of Si paired with an interstitial Cu", "symbol": "C_Si–Cu_i", "method": "Plane-wave PAW DFT, in a supercell of 144 sites with one k-point away from Γ, Gaussian smearing of 0.01 eV and no symmetry, at 0 K and without vibrations, dispersion or spin–orbit coupling. Each charge starts from its own lowest site, structure and spin, which a search of many sites, rebonded shapes and random moves had found in r²SCAN and HSE06, without strain and with an older build. HSE06 relaxed the atoms to 0.005 eV/Å without strain, and to 0.01 at each strain of the series. DD-r²SCAN, r²SCAN and HSEsol each moved the atoms again, without strain. Each method has its own lattice and elastic constants, and its cutoff's middle is 510 eV in HSE06, 570 eV in DD-r²SCAN, 570 eV in r²SCAN and 570 eV in HSEsol. DD-r²SCAN is a dielectric-dependent global hybrid on r²SCAN, whose 41.7% of exact exchange is the inverse of r²SCAN's optical permittivity. G₀W₀ gives only the slope of the host's gap, on r²SCAN's orbitals and lattice and among 4×4×2 k-points, and warned that its gap or screening isn't converged. Each relaxed cell was searched for lower electronic states, with an open shell's net spin held. A strained one starts from the unstrained structure and magnetic order, so another form may come lower under strain. Dipoles come from the stress less the perfect supercell's, averaged over the defect's own symmetry. Charged formation energies have Kumagai and Oba's correction, with r²SCAN's static permittivity and its slope in the strain. Their dipoles take the band edge's own slope, in place of the program's estimated offset.", "known_error": "Against measurements, and as a share of their mean size, HSE06 missed the volumes of 12 dopants in Si, Ge, GaAs and diamond by 20% on average, the pressure shifts of 16 levels in Si, Ge, GaAs and InP by 19%, and the traceless dipoles of 6 defects in Si and diamond by 26%, with every clear sign right. Most of those levels' shifts are largely the band's own. No other host was checked, and so no oxide or nitride.", "definitions": "Strain and stress are positive in tension. The conventional cell's a lies along x and its b in the plane of x and y, and tensors are listed as xx, yy, zz, yz, xz and xy. The elastic dipole is minus the formation energy's slope in the strain, with the atoms' chemical potentials fixed. The relaxation volume is that energy's slope in the pressure, where 1 Å³ is 6.24 meV/GPa. It's the crystal's change of volume at a fixed number of sites. An atom's listed neighbours are only its nearest, and may leave out bonds that are over about a tenth longer. A charged defect's values depend on where its electrons go, and have the Fermi level tied to the valence band's top unless they name the conduction band. Where a strain splits either edge, dipoles and slopes take its mean, while the series takes the highest valence state and the lowest conduction one. Under biaxial strain the crystal is a film on the named plane with a free face, and under uniaxial stress a bar along the named direction with free sides, both by linear elasticity. Slopes are for the printed orientation under each equivalent plane or direction. The series takes at each sign the one that lowers the energy most, as if the defect could turn. Each charge is oriented and turned by itself, so the difference of two charges' printed slopes needn't be a level's. The values hold only for the printed form and its copies under the host's symmetry. Any form on an unlike site or along an unlike bond wasn't strained, though it can lie close in energy and have slopes of the other sign.", "notes": ["In this host relaxation volumes, and the slopes that follow from them, can depend on the supercell's size. In r²SCAN a larger supercell changed 5 of 14 tested states' relaxation volumes in this host by 12 to 26%.", "A charged state's volume from the pressure series' energies is rough in this host. A level that involves a strongly relaxed state can depend on the cell. ", "By the search it can also take the charge -3, -2 and -1, at which it wasn't strained.", "All the methods share a supercell and k-point that needn't have the host's symmetry. Where an unpaired electron has nearly equal orbitals to choose from, that can pick one or turn the dipole.", "r²SCAN has no value for the charge +1, since an atom moved 0.48 Å from HSE06's structure.", "At a biaxial strain of +2% in HSE06, the charge +1 may have changed its form, as an atom moved 0.32 Å."], "host_crystal": {"space_group": "P3_221", "a_b_c_Å": {"HSE06": [4.982, 4.982, 5.467], "DD-r²SCAN": [4.904, 4.904, 5.392], "r²SCAN": [4.919, 4.919, 5.416], "HSEsol": [4.932, 4.932, 5.418]}, "volume_per_atom_Å3": {"HSE06": 13.06, "DD-r²SCAN": 12.48, "r²SCAN": 12.61, "HSEsol": 12.68}, "bulk_modulus_GPa": {"HSE06": 32, "DD-r²SCAN": 36, "r²SCAN": 38, "HSEsol": 31}, "elastic_constants_in_HSE06_GPa": {"C11": 87, "C12": -3, "C13": 7, "C14": 20, "C24": -20, "C33": 94, "C44": 55, "C56": 20, "C66": 45}, "band_gap_eV": {"HSE06": 7.7, "DD-r²SCAN": 10.63, "r²SCAN": 6.61, "HSEsol": 7.73}, "gap_under_pressure_meV_per_GPa": {"HSE06": 105.0, "DD-r²SCAN": 129.0, "r²SCAN": 93.1, "HSEsol": 104.0, "G₀W₀": 77.2}, "dipole_to_add_per_unit_charge_for_the_conduction_band_in_HSE06_eV": [3.5, 3.5, 3.0, 0.0, 0.0, 0.0]}, "states": [{"charge": 2, "net_spin_μB": 1, "structure_in_HSE06": {"point_group_within_0.04_Å": "1", "in_words": "One Cu lies between the sites, with 2 O at 1.80 to 1.94 Å. One C lies between the sites, with 3 O at 1.26 to 1.29 Å. A site of Si, which in the perfect crystal has 4 neighbours at a mean 1.61 Å, is empty, with 1 O at 1.37 Å and 3 O at 1.54 to 1.75 Å from its middle. The host's other largest moves are O by 0.50 Å, O by 0.47 Å, O by 0.40 Å and O by 0.32 Å. The largest moments, in μB, are 0.74 on Cu and 0.11 on O.", "nearest_atoms_Å": ["Cu -1.86 -0.44 -0.78", "C 1.21 0.36 0.64", "O 1.62 -0.52 1.44", "O 1.85 0.60 -0.44", "O 0.16 1.06 0.93", "O -0.33 -1.33 -0.42", "O -3.47 0.63 -0.91", "O -3.28 -0.80 1.09", "O 0.86 2.22 -2.39"]}, "Bader_charges_and_volumes_in_HSE06": "Cu +1.28 e and 11.9 Å³; C +2.50 e and 2.6 Å³; the perfect host's O -1.68 e and 18.2 Å³; the perfect host's Si +3.35 e and 2.7 Å³", "elastic_dipole_eV": {"HSE06": [1.4, -5.4, -4.8, 3.4, 5.5, 3.9], "DD-r²SCAN": [1.6, -5.7, -4.7, 4.3, 5.7, 3.2], "r²SCAN": [1.6, -5.2, -4.0, 3.7, 5.0, 3.0], "HSEsol": [1.4, -5.7, -4.5, 3.4, 5.4, 3.2]}, "relaxation_volume_Å3": {"HSE06": -14.0, "DD-r²SCAN": -12.4, "r²SCAN": -10.0, "HSEsol": -14.5}, "relaxation_volume_with_the_Fermi_level_at_the_conduction_band_Å3": {"HSE06": 19.7, "DD-r²SCAN": 28.9, "r²SCAN": 19.8, "HSEsol": 18.8}, "slopes_of_the_formation_energy": {"meV_per_%_of_biaxial_strain": {"(0 0 1)": {"HSE06": 33, "DD-r²SCAN": 34, "r²SCAN": 26, "HSEsol": 37}}, "meV_per_%_of_strain_under_uniaxial_stress": {"[1 0 0]": {"HSE06": -7, "DD-r²SCAN": -10, "r²SCAN": -15, "HSEsol": -9}, "[1 1 0]": {"HSE06": 10, "DD-r²SCAN": 14, "r²SCAN": 9, "HSEsol": 18}, "[0 1 0]": {"HSE06": 44, "DD-r²SCAN": 38, "r²SCAN": 39, "HSEsol": 40}}}}, {"charge": 1, "net_spin_μB": 0, "structure_in_HSE06": {"point_group_within_0.1_Å": "1", "in_words": "One C has 4 O at 1.35 to 1.44 Å, and lies 0.24 Å from a site of Si, which in the perfect crystal has 4 neighbours at a mean 1.61 Å. One Cu lies between the sites, with 4 O at 2.04 to 2.25 Å. The host's other largest moves are O by 0.35 Å, O by 0.32 Å and O by 0.31 Å.", "nearest_atoms_Å": ["C 1.34 -0.01 -0.05", "Cu -1.33 -0.05 0.11", "O 2.08 -0.57 0.94", "O 2.12 0.54 -1.00", "O 0.42 -0.94 -0.63", "O 0.42 0.94 0.53", "O -3.03 -0.78 0.97", "O -3.06 0.74 -1.08", "O -0.30 -3.44 -0.99"]}, "Bader_charges_and_volumes_in_HSE06": "C +2.30 e and 2.3 Å³; Cu +0.75 e and 14.3 Å³", "elastic_dipole_eV": {"HSE06": [-1.7, -8.8, -7.4, 1.2, -0.1, 0.4], "DD-r²SCAN": [-1.4, -8.6, -7.4, 1.4, 0.0, 0.0], "HSEsol": [-1.7, -8.3, -6.9, 1.3, 0.0, 0.0]}, "relaxation_volume_Å3": {"HSE06": -29.3, "DD-r²SCAN": -25.3, "HSEsol": -28.7}, "relaxation_volume_with_the_Fermi_level_at_the_conduction_band_Å3": {"HSE06": -12.5, "DD-r²SCAN": -4.6, "HSEsol": -12.0}, "slopes_of_the_formation_energy": {"meV_per_%_of_biaxial_strain": {"(0 0 1)": {"HSE06": 94, "DD-r²SCAN": 88, "HSEsol": 92}}, "meV_per_%_of_strain_under_uniaxial_stress": {"[1 0 0]": {"HSE06": 12, "DD-r²SCAN": 2, "HSEsol": 9}, "[1 1 0]": {"HSE06": 57, "DD-r²SCAN": 55, "HSEsol": 57}, "[0 1 0]": {"HSE06": 65, "DD-r²SCAN": 55, "HSEsol": 57}}}}, {"charge": 0, "net_spin_μB": 1, "structure_in_HSE06": {"point_group_within_0.04_Å": "2", "in_words": "One Cu lies between the sites, with 2 O at 1.78 Å and 1 C at 1.92 Å. One C lies between the sites, with 2 O at 1.28 Å. One O lies between the sites, with 1 Si at 1.57 Å and 1 Cu at 1.78 Å. A site of O, which in the perfect crystal has 2 neighbours at a mean 1.61 Å, is empty, with 1 Si at 1.81 Å from its middle. A site of Si, which in the perfect crystal has 4 neighbours at a mean 1.61 Å, is empty, with 2 O at 1.87 Å from its middle. A site of O, which in the perfect crystal has 2 neighbours at a mean 1.61 Å, is empty, with 1 Si at 1.82 Å from its middle. In all, the count of empty sites is 3, and that of guests and atoms off their own sites 4. The host's other largest moves are O by 0.66 Å, O by 0.66 Å, O by 0.49 Å and O by 0.49 Å. The largest moments, in μB, are 0.65 on Cu and 0.14 on C.", "nearest_atoms_Å": ["Cu 0.20 -0.35 0.00", "O -1.16 -1.40 0.46", "C -0.76 1.31 0.00", "O 1.79 0.30 -0.47", "O -1.70 1.59 -0.82", "O -0.53 2.27 0.82", "Si -1.94 -1.70 1.80", "Si 2.44 0.83 -1.80", "O -2.95 -2.90 1.37", "O 3.99 1.10 -1.37"]}, "Bader_charges_and_volumes_in_HSE06": "Cu +1.09 e and 14.3 Å³; C +1.44 e and 7.0 Å³; O -1.50 e and 17.2 Å³", "elastic_dipole_eV": {"HSE06": [9.7, 8.4, -3.8, -1.8, -3.1, 1.2], "DD-r²SCAN": [10.9, 9.0, -2.9, -2.0, -3.5, 1.6], "r²SCAN": [10.3, 8.8, -1.9, -1.6, -2.7, 1.3], "HSEsol": [9.6, 8.2, -3.0, -1.6, -2.8, 1.2]}, "relaxation_volume_Å3": {"HSE06": 26.8, "DD-r²SCAN": 28.1, "r²SCAN": 27.0, "HSEsol": 28.4}, "slopes_of_the_formation_energy": {"meV_per_%_of_biaxial_strain": {"(0 0 1)": {"HSE06": -186, "DD-r²SCAN": -203, "r²SCAN": -196, "HSEsol": -181}}, "meV_per_%_of_strain_under_uniaxial_stress": {"[1 0 0], [1 1 0]": {"HSE06": -103, "DD-r²SCAN": -106, "r²SCAN": -96, "HSEsol": -95}, "[0 1 0]": {"HSE06": -62, "DD-r²SCAN": -49, "r²SCAN": -54, "HSEsol": -51}}}}], "levels": [{"transition": "(+2/+1)", "above_the_valence_band_eV": {"HSE06": 2.05, "DD-r²SCAN": 3.87, "HSEsol": 1.84}, "growth_of_its_distance_from_the_valence_band_meV_per_GPa": {"HSE06": -96, "DD-r²SCAN": -80, "HSEsol": -88}, "growth_of_its_distance_from_the_conduction_band_meV_per_GPa": {"HSE06": 201, "DD-r²SCAN": 209, "HSEsol": 192}}, {"transition": "(+1/0)", "above_the_valence_band_eV": {"HSE06": 4.52, "DD-r²SCAN": 6.55, "HSEsol": 4.99}, "growth_of_its_distance_from_the_valence_band_meV_per_GPa": {"HSE06": 351, "DD-r²SCAN": 333, "HSEsol": 356}, "growth_of_its_distance_from_the_conduction_band_meV_per_GPa": {"HSE06": -246, "DD-r²SCAN": -204, "HSEsol": -252}}], "agreement_of_the_methods": "Each of the defect's volumes and slopes has 3 to 4 methods. Of the 20 that aren't close to zero, they agree on every sign, and their range is a median 16% of the largest size. They agree on the order of the charges' volumes.", "series_in_HSE06": {"hydrostatic_pressure": {"volume_change_%": [-1.5, 0.0, 1.5], "pressure_GPa": [0.52, 0.0, -0.45], "band_gap_eV": [7.754, 7.702, 7.649], "charge_+2": {"change_in_formation_energy_meV": [-39, 0, 49], "the_same_at_the_conduction_band_meV": [65, 0, -57], "mean_distance_from_Cu_to_its_2_nearest_O_Å": [1.87, 1.87, 1.87], "mean_distance_from_C_to_its_3_nearest_O_Å": [1.277, 1.278, 1.277]}, "charge_+1": {"change_in_formation_energy_meV": [-88, 0, 96], "the_same_at_the_conduction_band_meV": [-36, 0, 43], "mean_distance_from_C_to_its_4_nearest_O_Å": [1.39, 1.391, 1.393], "mean_distance_from_Cu_to_its_4_nearest_O_Å": [2.104, 2.11, 2.118]}, "charge_0": {"change_in_formation_energy_meV": [84, 0, -74], "mean_distance_from_Cu_to_its_2_nearest_O_Å": [1.78, 1.782, 1.783], "mean_distance_from_C_to_its_2_nearest_O_Å": [1.278, 1.279, 1.28]}, "(+2/+1)_above_the_valence_band_eV": [1.999, 2.049, 2.095], "(+1/0)_above_the_valence_band_eV": [4.691, 4.519, 4.35]}, "biaxial_strain_on_(0 0 1)": {"strain_%": [-2.0, -1.0, 0.0, 1.0, 2.0], "stress_GPa": [-1.82, -0.88, 0.0, 0.78, 1.53], "volume_change_per_unit_strain": 1.85, "band_gap_eV": [7.834, 7.768, 7.702, 7.633, 7.55], "rise_of_the_valence_top_beyond_its_mean_slope_meV": [-1, -1, 0, 4, 21], "charge_+2": {"change_in_formation_energy_meV": [-59, -30, 0, 38, 104], "the_same_at_the_conduction_band_meV": [205, 101, 0, -100, -201], "mean_distance_from_Cu_to_its_2_nearest_O_Å": [1.862, 1.867, 1.87, 1.873, 1.874], "mean_distance_from_C_to_its_3_nearest_O_Å": [1.277, 1.277, 1.278, 1.277, 1.277]}, "charge_+1": {"change_in_formation_energy_meV": [-176, -92, 0, 104, 229], "the_same_at_the_conduction_band_meV": [-45, -27, 0, 34, 76], "mean_distance_from_C_to_its_4_nearest_O_Å": [1.389, 1.39, 1.391, 1.393, 1.395], "mean_distance_from_Cu_to_its_4_nearest_O_Å": [2.097, 2.102, 2.11, 2.119, 2.171]}, "charge_0": {"change_in_formation_energy_meV": [374, 187, 0, -180, -339], "mean_distance_from_Cu_to_its_2_nearest_O_Å": [1.774, 1.778, 1.782, 1.786, 1.79], "mean_distance_from_C_to_its_2_nearest_O_Å": [1.279, 1.278, 1.279, 1.28, 1.281]}, "(+2/+1)_above_the_valence_band_eV": [1.931, 1.987, 2.049, 2.114, 2.174], "(+1/0)_above_the_valence_band_eV": [5.07, 4.798, 4.519, 4.235, 3.951]}, "uniaxial_stress_along_[1 0 0]_unless_another_is_named": {"strain_%": [-1.0, 0.0, 1.0], "stress_GPa": [-0.8, 0.0, 0.8], "volume_change_per_unit_strain": 0.89, "band_gap_eV": [7.733, 7.702, 7.657], "rise_of_the_valence_top_beyond_its_mean_slope_meV": [0, 0, 13], "charge_+2": {"direction": ["[0 1 0]", null, "[1 0 0]"], "change_in_formation_energy_meV": [-41, 0, 21], "the_same_at_the_conduction_band_meV": [21, 0, -70], "mean_distance_from_Cu_to_its_2_nearest_O_Å": [1.863, 1.87, 1.87], "mean_distance_from_C_to_its_3_nearest_O_Å": [1.278, 1.278, 1.278]}, "charge_+1": {"direction": ["[0 1 0]", null, "[1 0 0]"], "change_in_formation_energy_meV": [-63, 0, 30], "the_same_at_the_conduction_band_meV": [-32, 0, -16], "mean_distance_from_C_to_its_4_nearest_O_Å": [1.391, 1.391, 1.392], "mean_distance_from_Cu_to_its_4_nearest_O_Å": [2.113, 2.11, 2.113]}, "charge_0": {"direction": ["[0 1 0]", null, "[1 0 0]"], "change_in_formation_energy_meV": [61, 0, -107], "mean_distance_from_Cu_to_its_2_nearest_O_Å": [1.78, 1.782, 1.785], "mean_distance_from_C_to_its_2_nearest_O_Å": [1.279, 1.279, 1.28]}, "(+2/+1)_above_the_valence_band_eV": [2.027, 2.049, 2.057], "(+1/0)_above_the_valence_band_eV": [4.643, 4.519, 4.382]}}, "run_times": ["HSE06 relaxation and search for lower states of the perfect supercell, in the DFT code (144 atoms): 24 s on one H200.", "HSE06 relaxation and search for lower states, in the DFT code, 3 runs (145 atoms): 29 to 32 s each on one H100.", "HSE06 relaxations and searches for lower states under strain of the perfect supercell, in the DFT code (144 atoms): 37 s on one H100.", "HSE06 relaxations and searches for lower states under strain of the perfect supercell, in the DFT code, 3 runs (144 atoms): 38 to 68 s each on one H200.", "HSE06 relaxations and searches for lower states under strain, in the DFT code, 3 runs (145 atoms): 162 to 202 s each on one H100.", "DD-r²SCAN relaxation and search for lower states of the perfect supercell, in the DFT code (144 atoms): 47 s on one H200.", "DD-r²SCAN relaxation and search for lower states, in the DFT code, 3 runs (145 atoms): 43 to 52 s each on one H100.", "r²SCAN relaxation and search for lower states of the perfect supercell, in the DFT code (144 atoms): 97 s on 8 vCPUs (AMD EPYC).", "r²SCAN relaxation and search for lower states, in the DFT code, 3 runs (145 atoms): 176 to 263 s each on 8 vCPUs (Intel Xeon).", "HSEsol relaxation and search for lower states of the perfect supercell, in the DFT code (144 atoms): 46 s on one H200.", "HSEsol relaxation and search for lower states, in the DFT code, 3 runs (145 atoms): 41 to 46 s each on one H100."]}